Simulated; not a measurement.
{"formula": "La4As2S9", "space_group": "Pbcn", "property": "orbital make-up of the electronic states", "method": {"name": "r²SCAN+rVV10, with Löwdin's projections of the states", "program": "our DFT code", "known_error": "In our tests on 61 crystals, our DFT code and VASP agreed within 0.05 eV on a centre and 1 point on a share nine times in ten, but another choice of orbitals often changes a share by 10 to 60% of itself, and typically moves a centre by 0.1 eV, or by 0.3 for an early metal's d and 0.7 for a metal's p."}, "notes": ["Our DFT code projects the states on free atoms' orbitals, made orthogonal by Löwdin's method, and our own script averages over energy, so counts and shares are approximate.", "A shell's centre is the mean energy of the middle 80% of its filled states, over all its element's atoms, and its marks are the means around their 10% and 90% points. Its count includes its share of the bonds, so a formally empty shell has one too.", "Energies are from the valence-band top, and states are counted down to −12 eV, or −17 for La 5d, As 4s, As 4p and S 3p. A shell may have gaps between its marks, so its centre is a mean and needn't be a level. Weight in a distant band can pull a mark far out, and the centre too.", "The shares of the highest filled and the lowest empty state are means over any states that are degenerate with them. Those within 0.3 eV can differ, since a flatter band nearby can outweigh that state.", "The rest of the states lies in shells that aren't named, such as most elements' outer s, or in no orbital, as between the atoms. Most metals' empty p shells aren't projected on, so their neighbours' counts and shares take in part of that weight.", "The d shell of La is wide enough to take in part of the neighbours' states, so its weight in the filled states can be too high.", "The f shell of La is empty in the free atom, so its count is mixed in from other states, and its weight in the filled states depends much on the projection.", "r²SCAN puts the empty f levels of La too low, so their share of the lowest empty states can be too high.", "The remaining notes are on the crystal's structure and ground state.", "The gap in r²SCAN+rVV10 is typically 20 to 30% too narrow, by our tests."], "values": {"filled_shells": {"La 5d": {"electrons_per_atom": 1.7, "centre_eV": null, "lower_mark_eV": null, "upper_mark_eV": -0.9}, "La 4f": {"electrons_per_atom": 0.2, "centre_eV": -1.24, "lower_mark_eV": -4.0, "upper_mark_eV": -0.4}, "As 4s": {"electrons_per_atom": 1.7, "centre_eV": -10.37, "lower_mark_eV": -14.4, "upper_mark_eV": -2.6}, "As 4p": {"electrons_per_atom": 2.8, "centre_eV": null, "lower_mark_eV": null, "upper_mark_eV": -1.3}, "S 3p": {"electrons_per_atom": 4.6, "centre_eV": -1.95, "lower_mark_eV": -4.7, "upper_mark_eV": -0.5}}, "shares_within_0.3_eV_of_the_valence_band_top_percent": {"S 3p": 84, "La 5d": 4, "As 4p": 4, "La 4f": 3, "As 4s": 2, "the rest": 3}, "shares_within_0.3_eV_of_the_conduction_band_bottom_percent": {"La 5d": 26, "As 4p": 23, "S 3p": 22, "La 4f": 12, "As 4s": 7, "the rest": 10}, "shares_of_the_highest_filled_state_percent": {"S 3p": 87, "La 5d": 5, "As 4p": 3, "La 4f": 2, "As 4s": 1, "the rest": 2}, "shares_of_the_lowest_empty_state_percent": {"La 5d": 32, "S 3p": 23, "As 4p": 20, "As 4s": 8, "La 4f": 7, "the rest": 10}}, "structure": {"cell": {"a": 29.626, "b": 7.102, "c": 7.155}, "sites": [["La", "8d", 0.0565, 0.2048, 0.0435], ["La", "8d", 0.2066, 0.2941, 0.3156], ["As", "8d", 0.0956, 0.3048, 0.5694], ["S", "4c", 0, 0.9382, 0.25], ["S", "8d", 0.0405, 0.4158, 0.3852], ["S", "8d", 0.1196, 0.0758, 0.369], ["S", "8d", 0.1429, 0.4492, 0.0185], ["S", "8d", 0.2361, 0.0006, 0.0672]], "relaxed_in": "r²SCAN+rVV10", "starting_structure": "a guess, made by putting other elements into another crystal's structure, and relaxing or resizing it with learned potentials"}, "ground_state": {"method": "r²SCAN+rVV10", "program": "our DFT code", "energy_above_hull_meV_per_atom": 0, "magnetic_order": "none"}, "notes_on_the_results": {"notes": ["Part of La 5d lies far down, among the s bands, which pull its lower mark down to −11.6 eV, and can pull its centre too, which comes out at −3.23 eV, so neither is given as a value.", "Part of As 4p lies far down, among the s bands, which pull its lower mark down to −12.3 eV, and can pull its centre too, which comes out at −4.62 eV, so neither is given as a value."]}, "run_times": {"this_property": ["Our DFT code, r²SCAN+rVV10 single point with density of states (60 atoms, 48 k-points, 192-point k-mesh for the density of states): 6.0 min on 16 vCPUs (AMD EPYC)."]}}